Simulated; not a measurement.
{"material": "P-3m1 BaMg₂P₂(0001) on C2/c BiO₂(111)", "family": "junctions of semiconductors and insulators", "design": {"substrate": "BiO2", "film": "BaMg2P2", "fit": 1}, "method": "Our DFT code. r²SCAN+rVV10 with PAW at 480 eV and a dipole correction, on two stoichiometric slabs that meet at one interface, in vacuum. A metal's slab is about 12 Å thick, and another's about 18 to 22 Å, or less in the densest crystals. The learned potential PET-MAD, with D3, thins the strained film, relaxes each slab's far face, and searches the placings of a few stored endings. It moves a magnetic metal, and some other magnets, only as a whole, and those thin as a usual metal does. For up to three pairs of endings, DFT then relaxes up to 6 Å on each side of the interface, with the rest of the film rigid, and the same atoms of each slab alone. The values are those of the pair with the highest work of separation less the cost of its two cuts, which is the potential's less what the bare slabs gain in DFT. Band edges are the unstrained bulk crystals' in HSE06, plus spin–orbit shifts from r²SCAN in VASP where an element is as heavy as Cu (in a magnet, only with Se, Br, Te or I). They are lined up by the atoms' potentials in each slab's middle, and followed to the interface along any field there. Where a metal's carriers enter r²SCAN's own bands, they are read just behind the relaxed atoms. The crystals were relaxed once beforehand in VASP's r²SCAN+rVV10, and PET-MAD ranked their faces.", "check_against_measurements": {"summary": "The valence offsets were compared with published measurements on 103 pairs, whatever face was measured, and the conduction offsets on 40, many of them derived from measured gaps. They were 0.91 and 0.93 eV off (root mean square). Half of the valence offsets were within 0.38 eV, but 19 missed by over 1 eV, and the worst by 3.9 eV. Sorted afterwards, those with a face that is said to be made neutral by a partly filled plane, or with a warning of a field, did no better than predicting no change, and those with a gap of over 6 eV were about 1.2 eV off. The work and the dipole are unchecked. About a fifth of the library was added after this comparison: most of its magnets, ordered alloys and semimetals, every crystal of over 24 atoms, and those with Pr, Nd or a noble gas.", "properties": {"valence offset": {"bar": "missed, with a mean error in a change of 0.92 eV, against a bar of 0.35 and 1.76 for predicting no change", "least_change_taken_as_resolved": "0.95 eV"}, "conduction offset": {"bar": "missed, with a mean error in a change of 0.70 eV, against a bar of 0.35 and 1.42 for predicting no change", "least_change_taken_as_resolved": "0.95 eV"}}}, "known_limit": "Our DFT code often warns that a k-mesh, which is shifted off Γ, lacks the crystal's symmetry. For 107 bulk crystals with that warning, the HSE06 gaps were within 0.1 eV of VASP's. Its effect on the slabs is untested.", "no_result": "In the learned potential PET-MAD the two crystals' atoms mix at once, so the search found no abrupt interface.", "run_times": ["HSE06 band edges of a bulk crystal in our DFT code, 2 runs (5 to 12 atoms): 8 to 13 s each on 16 vCPUs (AMD EPYC).", "r²SCAN+rVV10 potentials and edges of a bulk crystal in our DFT code, 2 runs (5 to 12 atoms): 4 to 20 s each on 16 vCPUs (AMD EPYC)."]}